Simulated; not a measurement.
{"material": "amorphous Al₆₅Sc₂₉Si₆ oxide", "family": "silicate, aluminate and oxynitride glasses", "design": {"Al": 65, "Mg": 0, "Sr": 0, "La": 0, "Y": 0, "Sc": 29, "Ta": 0, "Ti": 0, "nitrogen": 0}, "nominal_atomic_percent": {"Al": 25.69, "Sc": 11.46, "Si": 2.37, "O": 60.47}, "method": "One small cell of this glass, which a learned potential quenched from the melt. r²SCAN in the DFT code relaxed the atoms without spin, in a cell whose volume the potential had set, and HSE06 was run on the result. A gap lies between a cell's highest filled and lowest empty levels at Γ, so tail and defect states count. The formation energy is from the elements' crystals and O₂ and N₂ molecules, with no correction. The quench is many orders of magnitude faster than any real melt's, and the glass has no hydrogen or pores, so a deposited film may be denser or lighter. This composition may crystallise or unmix when it is really melted.", "check_against_measurements": "None of these values has been checked against measurements.", "atoms_in_the_cell": {"Al": 21, "O": 49, "Sc": 9, "Si": 2}, "shows_crystalline_order": false, "formation_energy_ev_per_atom": -3.262, "r2scan_gap_ev": 4.117, "hse06_gap_ev": 5.22, "relaxation": {"converged": true, "steps": 8, "energy_change_ev": -0.086, "largest_force_left_ev_per_angstrom": 0.035}, "structure_from_the_learned_potential": {"cubic_cell_side_angstrom": 9.867, "positions_angstrom": {"Al": [[2.541, 3.211, 7.893], [8.926, 9.554, 3.796], [4.386, 7.29, 3.929], [1.163, 5.961, 1.302], [0.095, 0.958, 8.707], [0.835, 4.377, 3.696], [6.714, 1.416, 3.738], [2.746, 9.158, 8.341], [7.354, 7.19, 5.389], [2.1, 6.019, 6.311], [0.327, 3.087, 0.934], [9.727, 8.054, 7.424], [8.326, 6.504, 2.885], [3.759, 4.483, 5.088], [1.928, 8.986, 5.374], [5.878, 4.621, 2.808], [3.244, 4.028, 1.385], [9.71, 8.737, 1.046], [7.819, 3.918, 4.784], [0.164, 5.208, 8.36], [7.509, 0.169, 6.626]], "O": [[2.718, 8.073, 4.083], [5.834, 1.257, 0.34], [3.513, 7.488, 8.416], [7.474, 0.304, 2.625], [3.193, 9.272, 0.28], [6.08, 7.766, 9.697], [8.793, 9.712, 9.758], [0.951, 9.295, 8.153], [2.612, 1.027, 4.894], [8.835, 4.594, 7.277], [1.249, 7.68, 0.994], [8.482, 2.927, 1.103], [0.115, 5.743, 2.766], [1.091, 7.443, 6.287], [8.18, 8.38, 6.604], [7.881, 0.922, 4.997], [2.929, 5.737, 1.246], [4.744, 5.51, 3.798], [6.793, 3.63, 6.203], [3.116, 3.293, 9.624], [1.544, 3.635, 2.195], [3.656, 3.261, 3.754], [9.498, 3.359, 4.539], [7.068, 5.556, 1.862], [8.315, 7.911, 4.013], [1.962, 4.949, 4.881], [8.688, 1.16, 7.45], [5.015, 3.788, 1.505], [3.827, 6.123, 6.048], [5.082, 1.135, 4.307], [6.784, 3.195, 3.514], [3.723, 3.251, 6.515], [1.087, 2.249, 7.481], [8.383, 7.614, 1.389], [5.695, 7.808, 5.029], [9.31, 6.818, 8.629], [1.747, 4.932, 7.666], [4.441, 8.013, 2.296], [5.837, 9.856, 7.02], [3.276, 9.073, 6.551], [0.947, 1.672, 0.185], [6.706, 6.252, 6.928], [3.269, 1.09, 2.303], [0.379, 4.775, 0.178], [0.353, 9.541, 2.534], [6.77, 4.568, 8.897], [7.733, 5.63, 4.438], [0.337, 9.776, 5.143], [3.363, 1.067, 8.212]], "Sc": [[3.785, 1.359, 0.268], [4.922, 7.669, 6.959], [6.963, 9.493, 0.769], [4.258, 1.093, 6.429], [0.051, 1.776, 5.877], [4.131, 7.349, 0.45], [2.424, 9.027, 2.253], [6.7, 3.082, 0.487], [7.496, 6.416, 9.835]], "Si": [[7.207, 4.73, 7.317], [3.605, 1.666, 3.772]]}}, "structure_relaxed_by_dft": {"cubic_cell_side_angstrom": 9.867, "positions_angstrom": {"Al": [[2.557, 3.186, 7.906], [8.936, 9.558, 3.805], [4.395, 7.306, 3.897], [1.161, 5.962, 1.3], [0.093, 0.962, 8.709], [0.816, 4.373, 3.701], [6.709, 1.403, 3.737], [2.753, 9.178, 8.335], [7.354, 7.204, 5.388], [2.1, 6.002, 6.326], [0.296, 3.073, 0.945], [9.746, 8.053, 7.423], [8.325, 6.504, 2.896], [3.755, 4.475, 5.078], [1.93, 8.979, 5.36], [5.87, 4.604, 2.812], [3.228, 3.99, 1.436], [9.712, 8.724, 1.048], [7.81, 3.926, 4.799], [0.165, 5.207, 8.367], [7.512, 0.167, 6.628]], "O": [[2.727, 8.083, 4.064], [5.865, 1.263, 0.28], [3.523, 7.515, 8.41], [7.471, 0.301, 2.609], [3.204, 9.276, 0.273], [6.075, 7.757, 9.723], [8.78, 9.7, 9.767], [0.951, 9.304, 8.156], [2.614, 1.046, 4.877], [8.856, 4.589, 7.255], [1.265, 7.681, 0.981], [8.448, 2.906, 1.093], [0.119, 5.748, 2.776], [1.104, 7.436, 6.279], [8.201, 8.39, 6.604], [7.878, 0.906, 4.993], [2.922, 5.705, 1.266], [4.743, 5.514, 3.8], [6.781, 3.67, 6.215], [3.11, 3.262, 9.653], [1.507, 3.607, 2.21], [3.645, 3.278, 3.702], [9.484, 3.363, 4.558], [7.063, 5.546, 1.872], [8.313, 7.918, 4.017], [1.958, 4.938, 4.886], [8.674, 1.18, 7.463], [5.021, 3.772, 1.499], [3.829, 6.09, 6.08], [5.07, 1.157, 4.305], [6.78, 3.193, 3.535], [3.709, 3.237, 6.492], [1.084, 2.245, 7.5], [8.39, 7.607, 1.408], [5.688, 7.81, 5.012], [9.316, 6.821, 8.625], [1.755, 4.926, 7.688], [4.415, 8.021, 2.269], [5.841, 9.847, 7.016], [3.273, 9.087, 6.537], [0.913, 1.651, 0.209], [6.72, 6.278, 6.931], [3.284, 1.103, 2.278], [0.353, 4.77, 0.189], [0.356, 9.525, 2.535], [6.814, 4.602, 8.898], [7.722, 5.635, 4.443], [0.346, 9.787, 5.16], [3.365, 1.087, 8.209]], "Sc": [[3.827, 1.356, 0.255], [4.917, 7.642, 6.946], [6.961, 9.51, 0.762], [4.254, 1.078, 6.415], [0.06, 1.795, 5.91], [4.109, 7.326, 0.438], [2.443, 9.039, 2.243], [6.706, 3.105, 0.446], [7.504, 6.446, 9.857]], "Si": [[7.236, 4.762, 7.319], [3.6, 1.673, 3.754]]}}, "run_times": ["a learned potential's quench at 7 K/ps in LAMMPS, 4 melts to a run, 4 runs (397 to 400 atoms): 3,712 to 4,148 s each on 4 vCPUs (AMD EPYC).", "a learned potential's quench of 6 small cells in LAMMPS (81 atoms): 359 s on 4 vCPUs (AMD EPYC).", "r²SCAN relaxation, 6 runs (81 atoms): 47 to 76 s each on 16 vCPUs (Intel Xeon).", "r²SCAN single point, 6 runs (81 atoms): 9 to 11 s each on 16 vCPUs (Intel Xeon).", "HSE06 single point, 6 runs (81 atoms): 21 to 34 s each on 16 vCPUs (Intel Xeon)."]}